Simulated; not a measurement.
{"series": "Ordered monolayers: R = ethyl; bare RuAl(110); 3.19 molecules per nm²", "what_changes": "the head", "about": "These values are gathered from the members' own records, and the series may have further members that aren't given here. A pair of members is compared in the methods that have both. The methods disagree on it if two put it in opposite orders, each by more than any stated margin, and it's otherwise too close to tell if one is within that margin. Signs are counted likewise. A percentage is null where the mean size is within the margin. Agreement between methods doesn't show that they're right.", "quantities": [{"quantity": "the energy of the equation, per molecule, in eV", "methods_and_checks": ["Plane-wave PAW DFT in VASP 6.6.1, at 0 K with no vibrations. rev-vdW-DF2 relaxed the structures, and r²SCAN+rVV10, optB88-vdW and BEEF-vdW are single points on those. These calculations missed our marks against measured monolayers, as their changes of work function are off by 69 to 87%, mostly too negative, and their energies are unchecked. A second, harder search of 55 random layers found a packing over 0.1 eV lower for 3 of them, by up to 0.3 eV (16%). It moved their changes of work function, which depend strongly on the packing, by about 0.14 eV (12%) on average, and by up to 1.6 eV."], "members": [{"member": "R–COOH → RCOO* + ½ H₂", "rev-vdW-DF2": -1.44, "r²SCAN+rVV10": -1.5, "optB88-vdW": -1.56, "BEEF-vdW": -1.13}, {"member": "R–PO(OH)₂ → RPO₃H* + ½ H₂", "rev-vdW-DF2": -2.09, "r²SCAN+rVV10": -2.18, "optB88-vdW": -2.27, "BEEF-vdW": -1.67}, {"member": "R–SH → RS* + ½ H₂", "rev-vdW-DF2": -2.18, "r²SCAN+rVV10": -2.26, "optB88-vdW": -2.15, "BEEF-vdW": -1.78}], "agreement": {"margin": 0.1, "all methods": {"on_each_member's_sign": {"agree": 3, "disagree": 0}, "on_each_pair's_order": {"agree": 2, "disagree": 1}}, "r²SCAN+rVV10 against rev-vdW-DF2": {"on_each_member's_sign": {"agree": 3, "disagree": 0}, "on_each_pair's_order": {"agree": 2, "disagree": 0, "too_close_to_tell": 1}, "mean_difference": -0.0767, "mean_absolute_difference_as_percent_of_the_mean_size": 4.0, "mean_absolute_difference_in_changes_between_members_as_percent_of_their_mean_size": 4.1}, "optB88-vdW against rev-vdW-DF2": {"on_each_member's_sign": {"agree": 3, "disagree": 0}, "on_each_pair's_order": {"agree": 2, "disagree": 0, "too_close_to_tell": 1}, "mean_difference": -0.09, "mean_absolute_difference_as_percent_of_the_mean_size": 5.8, "mean_absolute_difference_in_changes_between_members_as_percent_of_their_mean_size": 28.4}, "BEEF-vdW against rev-vdW-DF2": {"on_each_member's_sign": {"agree": 3, "disagree": 0}, "on_each_pair's_order": {"agree": 2, "disagree": 0, "too_close_to_tell": 1}, "mean_difference": 0.377, "mean_absolute_difference_as_percent_of_the_mean_size": 19.8, "mean_absolute_difference_in_changes_between_members_as_percent_of_their_mean_size": 14.9}}}, {"quantity": "the change of work function, in eV", "methods_and_checks": ["Plane-wave PAW DFT in VASP 6.6.1, at 0 K with no vibrations. rev-vdW-DF2 relaxed the structures, and r²SCAN+rVV10, optB88-vdW and BEEF-vdW are single points on those. These calculations missed our marks against measured monolayers, as their changes of work function are off by 69 to 87%, mostly too negative, and their energies are unchecked. A second, harder search of 55 random layers found a packing over 0.1 eV lower for 3 of them, by up to 0.3 eV (16%). It moved their changes of work function, which depend strongly on the packing, by about 0.14 eV (12%) on average, and by up to 1.6 eV."], "members": [{"member": "R–COOH → RCOO* + ½ H₂", "rev-vdW-DF2": -1.06, "r²SCAN+rVV10": -1.05, "optB88-vdW": -1.01, "BEEF-vdW": -0.91}, {"member": "R–PO(OH)₂ → RPO₃H* + ½ H₂", "rev-vdW-DF2": -1.5, "r²SCAN+rVV10": -1.52, "optB88-vdW": -1.47, "BEEF-vdW": -1.38}, {"member": "R–SH → RS* + ½ H₂", "rev-vdW-DF2": -1.07, "r²SCAN+rVV10": -1.09, "optB88-vdW": -1.04, "BEEF-vdW": -0.95}], "agreement": {"margin": 0.3, "all methods": {"on_each_member's_sign": {"agree": 3, "disagree": 0}, "on_each_pair's_order": {"agree": 2, "disagree": 0, "too_close_to_tell": 1}}, "r²SCAN+rVV10 against rev-vdW-DF2": {"on_each_member's_sign": {"agree": 3, "disagree": 0}, "on_each_pair's_order": {"agree": 2, "disagree": 0, "too_close_to_tell": 1}, "mean_difference": -0.01, "mean_absolute_difference_as_percent_of_the_mean_size": 1.4, "mean_absolute_difference_in_changes_between_members_as_percent_of_their_mean_size": null}, "optB88-vdW against rev-vdW-DF2": {"on_each_member's_sign": {"agree": 3, "disagree": 0}, "on_each_pair's_order": {"agree": 2, "disagree": 0, "too_close_to_tell": 1}, "mean_difference": 0.0367, "mean_absolute_difference_as_percent_of_the_mean_size": 3.0, "mean_absolute_difference_in_changes_between_members_as_percent_of_their_mean_size": null}, "BEEF-vdW against rev-vdW-DF2": {"on_each_member's_sign": {"agree": 3, "disagree": 0}, "on_each_pair's_order": {"agree": 2, "disagree": 0, "too_close_to_tell": 1}, "mean_difference": 0.13, "mean_absolute_difference_as_percent_of_the_mean_size": 10.7, "mean_absolute_difference_in_changes_between_members_as_percent_of_their_mean_size": null}}}]}